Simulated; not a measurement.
{"formula": "Ta3InC", "space_group": "Cmcm", "property": "plasma frequency and Fermi velocity", "method": {"name": "r²SCAN", "program": "The DFT code and BoltzTraP2 26.3.1", "known_error": "In our tests on 28 metals, its plasma frequencies missed the measured ones by 13% in the median and were mostly too high, most of all in the magnets Fe and FeSn, at 1.7 and 2.6 times the measured."}, "notes": ["BoltzTraP2 interpolated the bands from 1572 irreducible k-points. The sums over the Fermi surface are at 300 K, without spin–orbit coupling. The plasma frequency is Drude's, unscreened. All electrons are taken to have one mean free path λ, which isn't calculated. Correlations that make electrons heavier are left out."], "values": {"plasma_frequency_eV": 3.27, "rms_fermi_velocity_1e5_m_per_s": 4.01, "resistivity_times_mean_free_path_1e-16_ohm_m2": 21.3, "lowest_plasma_frequency_eV": 3.13, "highest_plasma_frequency_eV": 3.46, "resistivity_times_mean_free_path_along_best_axis_1e-16_ohm_m2": 20.0, "resistivity_times_mean_free_path_along_worst_axis_1e-16_ohm_m2": 24.2}, "structure": {"cell": {"a": 3.059, "b": 11.402, "c": 9.198}, "sites": [["Ta", "4c", 0, 0.023, 0.25], ["Ta", "8f", 0, 0.3727, 0.0177], ["In", "4c", 0, 0.7519, 0.25], ["C", "4a", 0, 0, 0]], "relaxed_in": "r²SCAN", "starting_structure": "a guess, made by putting other elements into a known structure and scaling its cell"}, "ground_state": {"method": "r²SCAN", "program": "dft", "energy_above_hull_meV_per_atom": 115, "magnetic_order": "none"}, "notes_on_the_results": {"notes": ["The plasma frequency is 3.46 eV along a, 3.20 along b and 3.13 along c, with a root mean square of 3.27. On their own k-mesh, these sums have 0.41 states per eV and atom at the Fermi level.", "The resistivity times λ is 20.0 × 10⁻¹⁶ Ω m² along a, 20.2 along c and 24.2 along b, with a harmonic mean of 21.3."]}, "run_times": {"this_property": ["r²SCAN single point with band energies, 7 runs (10 atoms, 324 k-points): from 9 s (bands at 96 k-points) to 36 s (bands at 1,572 k-points) on 16 vCPUs (AMD EPYC), summing to 2.1 min.", "BoltzTraP2, band interpolation and Boltzmann transport, 4 runs (10 atoms, 6 bands): from 5 s (96 irreducible k-points) to 12 s (1,572 irreducible k-points) on 4 vCPUs (Intel Xeon), summing to 32 s.", "Together these used 36 vCPU-minutes."]}}